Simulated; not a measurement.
{"material": "Pna2₁ MgSiN₂(010) on P3₁21 GaPO₄(10-10)", "family": "junctions of semiconductors and insulators", "design": {"substrate": "GaPO4", "film": "MgSiN2", "fit": 1}, "method": "One abrupt interface between two stoichiometric slabs in vacuum, at 0 K, with the film strained to the substrate. Indices are on the axes of each space group's standard setting. Each crystal was relaxed beforehand in r²SCAN+rVV10 in VASP. The learned potential PET-MAD ranked its faces and endings, and with D3 chose the arrangement, and but for magnetic metals and some other magnets set the film's thinning and inner displacements and each slab's far face, which DFT holds as they are. r²SCAN+rVV10 in our DFT code (PAW, 480 eV, dipole correction) relaxed up to 6 Å on each side of the interface, and the same atoms of each slab alone, for up to three pairs of endings. The values are those of the pair with the highest work of separation less the cost of its two cuts, which is the potential's less what the bare slabs gain in DFT. Band edges are those of the unstrained bulk crystals in HSE06, plus any spin–orbit shift from r²SCAN in VASP, lined up by the atoms' potentials in each slab's middle, and followed to the interface along any field there.", "check_against_measurements": {"summary": "The valence offsets were compared with published measurements on 103 pairs, whatever face was measured, and the conduction offsets on 40, many of them derived from measured gaps. They were 0.91 and 0.93 eV off (root mean square). Half of the valence offsets were within 0.38 eV, but 19 missed by over 1 eV, and the worst by 3.9 eV. Sorted afterwards, those with a face that is said to be made neutral by a partly filled plane, or with a warning of a field, did no better than predicting no change, and those with a gap of over 6 eV were about 1.2 eV off. The work and the dipole are unchecked. About a fifth of the library was added after this comparison: most of its magnets, ordered alloys and semimetals, every crystal of over 24 atoms, and those with Pr, Nd or a noble gas.", "properties": {"valence offset": {"bar": "missed, with a mean error in a change of 0.92 eV, against a bar of 0.35 and 1.76 for predicting no change", "least_change_taken_as_resolved": "0.95 eV"}, "conduction offset": {"bar": "missed, with a mean error in a change of 0.70 eV, against a bar of 0.35 and 1.42 for predicting no change", "least_change_taken_as_resolved": "0.95 eV"}}}, "warnings": ["Nothing tests how far the two crystals would react in time, or whether this interface could be grown. Other faces, endings or oxygen contents can give very different values."], "caution": "Some of these results are doubtful; see the notes after them.", "substrate": {"formula": "GaPO4", "space_group": "P3_121", "lattice_lengths_A": [4.842, 4.842, 11.032], "face": "(10-10)", "cells_in_the_ending": 1, "outer_planes_before_relaxing": "O, PO at 1.3 Å, GaO at 1.9 Å, O₂ at 2.4 Å", "on_the_relaxed_bare_face": "each element's outermost atom lies at a depth of 0.0 Å for O, 0.9 Å for P and 1.4 Å for Ga", "hse06_gap_eV": 6.71, "r2scan_rvv10_gap_without_spin_orbit_coupling_eV": 5.38, "spin_orbit_coupling_included": true, "bare_ionisation_energy_eV": 10.14, "bare_electron_affinity_eV": 3.42}, "film": {"formula": "MgSiN2", "space_group": "Pna2_1", "lattice_lengths_A": [5.261, 6.445, 4.974], "face": "(010)", "cells_in_the_ending": 1, "outer_planes_before_relaxing": "MgSiN, N at 0.4 Å, MgSiN at 1.7 Å, N at 2.0 Å", "on_the_relaxed_bare_face": "each element's outermost atom lies at a depth of 0.0 Å for N, 0.1 Å for Mg and 0.5 Å for Si", "note": "The lattice lengths are the unstrained crystal's, and the bare levels the strained film's.", "hse06_gap_eV": 5.59, "r2scan_rvv10_gap_without_spin_orbit_coupling_eV": 4.77, "spin_orbit_coupling_included": false, "bare_ionisation_energy_eV": 6.52, "bare_electron_affinity_eV": 0.94}, "fit": "2 cells of MgSiN₂(010) on 1 of GaPO₄(10-10), with [001] along [1-210], in 53.4 Å² and 186 atoms; the film is strained by +4.9% and −2.6% in the plane and −1.0% along its normal", "values": {"valence_offset_eV": 4.38, "conduction_offset_eV": 3.25, "work_of_separation_J_per_m2": 1.16, "shortest_distance_across_A": 1.77, "interface_dipole_eV": 0.77, "alignment": "staggered (type II), with the lower conduction edge in GaPO₄ and the higher valence edge in MgSiN₂"}, "standard_errors": {}, "definitions": {"valence_offset_eV": "The film's valence edge less the substrate's.", "conduction_offset_eV": "The film's conduction edge less the substrate's.", "work_of_separation_J_per_m2": "The energy to part the interface into two relaxed slabs, with the film still strained.", "shortest_distance_across_A": "The shortest distance between an atom of the substrate and one of the film.", "interface_dipole_eV": "How far joining raises the film's levels against the substrate's, from where a common vacuum level puts them."}, "search": ["the learned potential PET-MAD, with D3's dispersion, relaxed 64 placings of 2 pairs of endings, and has a work of separation of 1.33 J/m² for this one", "GaPO₄ ends, before relaxing and in one cell of its face, in O, PO at 1.3 Å, GaO at 1.9 Å, O₂ at 2.4 Å", "MgSiN₂ ends, before relaxing and in one cell of its face, in MgSiN, N at 0.4 Å, MgSiN at 1.7 Å, N at 2.0 Å"], "other_endings": ["in the same DFT with MgSiN₂ ending in another arrangement of the same planes, which ranks 0.29 J/m² behind: valence offset +4.03 eV, conduction offset +2.91 eV, dipole +0.45 eV and work of separation 1.17 J/m², with a bare ionisation energy of 6.55 eV for MgSiN₂ and Si–O nearest across (its joined cell's furthest atom, of Ga, moved 1.34 Å; less sure, for states deep in a bare slab's gap, a rearranged joined cell and a rearranged bare slab)"], "bonding": "shortest distance across 1.77 Å (Si–O, the film's atom first); contacts within 1.17 times their covalent radii and 0.7 Å of both atoms' shortest: Si–O 1.9 per nm² at 1.77 Å, N–Ga 1.9 per nm² at 1.85 Å, Mg–O 1.9 per nm² at 1.93 Å", "structure": {"cell_A": [[4.842, 0.0, 0.0], [0.0, 11.032, 0.0], [0.0, 0.0, 56.0]], "symbols": "O O P Ga O O O O Ga P O O O O O O P Ga Ga P O O O O O O Ga P O O O O O O P Ga Ga P O O O O O O Ga P O O O O O O P Ga Ga P O O O O O O Ga P O O O O O O P Ga Ga P O O O O O O Ga P O O O O Ga P O O N Si Mg N N Mg Si N N Si Mg N N Mg Si N N Si Mg N N Mg Si N N Si Mg N N Mg Si N N Si Mg N N Mg Si N N Si Mg N N Mg Si N N Si Mg N N Mg Si N N Si Mg N N Mg Si N N Si Mg N N Mg Si N N Si Mg N N Mg Si N N Si Mg N N Mg Si N N Si Mg N N Mg Si N", "substrate_atoms": 90, "positions_from_the_learned_potential_A": [[4.49, 2.23, 6.86], [2.36, 1.4, 8.0], [3.86, 1.83, 8.11], [1.39, 0.32, 8.98], [4.49, 0.61, 8.9], [3.91, 2.98, 9.22], [3.6, 8.83, 9.18], [1.82, 10.3, 10.33], [3.43, 2.83, 10.89], [2.81, 9.06, 10.38], [1.91, 7.86, 10.81], [1.74, 2.09, 11.06], [3.68, 9.45, 11.67], [3.67, 4.29, 11.87], [4.41, 1.42, 12.09], [4.3, 6.68, 12.19], [1.09, 1.75, 12.41], [1.13, 7.38, 12.33], [3.42, 10.82, 12.76], [3.52, 5.52, 12.79], [1.77, 0.55, 13.06], [2.06, 5.91, 12.97], [1.19, 2.98, 13.3], [1.15, 8.8, 13.52], [4.08, 5.12, 14.17], [4.19, 10.4, 14.36], [0.23, 3.68, 14.69], [0.24, 9.19, 14.69], [4.19, 7.99, 15.02], [4.08, 2.23, 15.22], [1.14, 9.59, 15.86], [1.25, 4.31, 16.06], [2.05, 1.45, 16.39], [1.82, 6.72, 16.39], [3.51, 1.84, 16.58], [3.52, 7.35, 16.59], [1.1, 0.0, 16.99], [1.09, 5.52, 16.99], [4.24, 0.63, 17.18], [4.47, 5.91, 17.19], [3.67, 3.04, 17.52], [3.56, 8.8, 17.71], [1.66, 5.12, 18.36], [1.77, 10.4, 18.55], [2.65, 3.68, 18.89], [2.66, 9.19, 18.89], [1.77, 7.99, 19.22], [1.66, 2.23, 19.41], [3.56, 9.59, 20.06], [3.67, 4.31, 20.25], [4.47, 1.45, 20.58], [4.24, 6.72, 20.59], [1.09, 1.84, 20.78], [1.1, 7.35, 20.78], [3.52, 0.0, 21.18], [3.51, 5.52, 21.19], [1.82, 0.63, 21.38], [2.05, 5.91, 21.38], [1.25, 3.04, 21.71], [1.14, 8.8, 21.91], [4.08, 5.12, 22.55], [4.19, 10.4, 22.75], [0.23, 3.68, 23.08], [0.24, 9.19, 23.08], [4.19, 7.99, 23.41], [4.08, 2.23, 23.6], [1.13, 9.57, 24.29], [1.24, 4.36, 24.42], [2.11, 1.47, 24.87], [1.64, 6.83, 24.68], [3.59, 1.83, 25.0], [3.35, 7.45, 24.91], [1.21, 11.01, 25.43], [1.03, 5.57, 25.3], [4.35, 0.64, 25.58], [4.32, 5.84, 25.56], [3.78, 3.03, 25.96], [3.49, 8.7, 26.18], [1.66, 5.27, 26.65], [2.06, 10.58, 27.0], [3.34, 4.55, 26.8], [2.8, 9.3, 27.43], [1.78, 8.32, 28.0], [3.92, 9.58, 28.44], [3.45, 4.45, 28.56], [4.6, 6.62, 28.34], [0.27, 8.24, 29.07], [3.94, 5.68, 29.39], [2.85, 6.46, 30.07], [0.21, 5.14, 30.3], [0.34, 5.21, 49.14], [4.67, 6.69, 48.67], [2.37, 5.13, 49.01], [3.05, 7.08, 48.81], [0.63, 2.16, 47.57], [4.83, 4.08, 47.47], [2.35, 2.25, 47.4], [2.74, 3.97, 47.22], [2.74, 6.73, 46.0], [2.33, 4.99, 45.83], [0.01, 6.87, 45.74], [0.61, 4.9, 45.64], [3.03, 4.34, 44.4], [2.42, 2.37, 44.24], [4.75, 4.25, 44.21], [0.32, 2.52, 44.02], [0.32, 5.28, 42.82], [4.75, 7.01, 42.63], [2.42, 5.13, 42.6], [3.03, 7.1, 42.45], [0.61, 2.15, 41.2], [4.84, 4.12, 41.05], [2.33, 2.25, 41.02], [2.74, 3.98, 40.83], [2.74, 6.73, 39.63], [2.33, 5.0, 39.44], [4.84, 6.88, 39.41], [0.61, 4.91, 39.26], [3.03, 4.34, 38.01], [2.42, 2.37, 37.86], [4.75, 4.25, 37.83], [0.32, 2.52, 37.64], [0.32, 5.28, 36.44], [4.75, 7.0, 36.23], [2.42, 5.13, 36.22], [3.03, 7.1, 36.06], [0.61, 2.13, 34.83], [0.01, 4.11, 34.68], [2.33, 2.25, 34.65], [2.74, 3.98, 34.54], [2.76, 6.77, 33.2], [2.35, 4.96, 33.07], [0.01, 6.81, 32.95], [0.64, 4.92, 32.93], [3.08, 4.18, 31.8], [2.4, 2.34, 31.44], [4.75, 4.04, 31.62], [0.39, 2.46, 31.35], [0.34, 10.73, 49.14], [4.67, 1.18, 48.67], [2.37, 10.64, 49.01], [3.05, 1.56, 48.81], [0.63, 7.68, 47.57], [4.83, 9.6, 47.47], [2.35, 7.76, 47.4], [2.74, 9.49, 47.22], [2.74, 1.22, 46.0], [2.33, 10.51, 45.83], [0.01, 1.35, 45.74], [0.61, 10.41, 45.64], [3.03, 9.86, 44.4], [2.42, 7.89, 44.24], [4.75, 9.76, 44.21], [0.32, 8.03, 44.02], [0.32, 10.79, 42.82], [4.75, 1.49, 42.63], [2.42, 10.65, 42.6], [3.03, 1.59, 42.45], [0.61, 7.67, 41.2], [4.84, 9.64, 41.05], [2.33, 7.76, 41.02], [2.74, 9.49, 40.83], [2.74, 1.22, 39.63], [2.33, 10.52, 39.44], [4.84, 1.36, 39.41], [0.61, 10.42, 39.26], [3.03, 9.86, 38.01], [2.42, 7.89, 37.86], [4.75, 9.76, 37.83], [0.32, 8.03, 37.64], [0.32, 10.79, 36.44], [4.75, 1.49, 36.25], [2.42, 10.66, 36.22], [3.03, 1.57, 36.09], [0.61, 7.66, 34.79], [0.0, 9.63, 34.73], [2.34, 7.75, 34.61], [2.74, 9.49, 34.48], [2.76, 1.19, 33.28], [2.37, 10.53, 33.1], [4.84, 1.39, 32.99], [0.64, 10.43, 32.92], [3.05, 9.83, 31.68], [2.45, 7.84, 31.34], [4.68, 9.62, 31.72], [0.45, 8.28, 30.95]], "relaxed_positions_A": [[4.49, 2.23, 6.86], [2.36, 1.4, 8.0], [3.86, 1.83, 8.11], [1.39, 0.32, 8.98], [4.49, 0.61, 8.9], [3.91, 2.98, 9.22], [3.6, 8.83, 9.18], [1.82, 10.3, 10.33], [3.43, 2.83, 10.89], [2.81, 9.06, 10.38], [1.91, 7.86, 10.81], [1.74, 2.09, 11.06], [3.68, 9.45, 11.67], [3.67, 4.29, 11.87], [4.41, 1.42, 12.09], [4.3, 6.68, 12.19], [1.09, 1.75, 12.41], [1.13, 7.38, 12.33], [3.42, 10.82, 12.76], [3.52, 5.52, 12.79], [1.77, 0.55, 13.06], [2.06, 5.91, 12.97], [1.19, 2.98, 13.3], [1.15, 8.8, 13.52], [4.08, 5.12, 14.17], [4.19, 10.4, 14.36], [0.23, 3.68, 14.69], [0.24, 9.19, 14.69], [4.19, 7.99, 15.02], [4.08, 2.23, 15.22], [1.14, 9.59, 15.86], [1.25, 4.31, 16.06], [2.05, 1.45, 16.39], [1.82, 6.72, 16.39], [3.51, 1.84, 16.58], [3.52, 7.35, 16.59], [1.1, 0.0, 16.99], [1.09, 5.52, 16.99], [4.24, 0.63, 17.18], [4.47, 5.91, 17.19], [3.67, 3.04, 17.52], [3.56, 8.8, 17.71], [1.66, 5.12, 18.36], [1.77, 10.4, 18.55], [2.65, 3.68, 18.89], [2.66, 9.19, 18.89], [1.77, 7.99, 19.22], [1.66, 2.23, 19.41], [3.56, 9.59, 20.06], [3.67, 4.31, 20.25], [4.47, 1.45, 20.58], [4.24, 6.72, 20.59], [1.09, 1.84, 20.78], [1.1, 7.35, 20.78], [3.52, 0.0, 21.18], [3.51, 5.52, 21.19], [1.82, 0.63, 21.38], [2.05, 5.91, 21.38], [1.25, 3.04, 21.71], [1.14, 8.8, 21.91], [4.08, 5.12, 22.55], [4.19, 10.4, 22.75], [0.23, 3.68, 23.08], [0.24, 9.19, 23.08], [4.19, 7.99, 23.41], [4.08, 2.23, 23.6], [1.13, 9.6, 24.27], [1.28, 4.37, 24.37], [2.12, 1.47, 24.87], [1.69, 6.82, 24.63], [3.59, 1.86, 25.02], [3.4, 7.43, 24.94], [1.21, 11.02, 25.47], [1.08, 5.57, 25.27], [4.37, 0.67, 25.59], [4.38, 5.83, 25.52], [3.78, 3.08, 25.94], [3.5, 8.74, 26.12], [1.72, 5.26, 26.61], [2.07, 10.58, 27.01], [3.42, 4.59, 26.88], [2.76, 9.25, 27.4], [1.68, 8.26, 27.8], [3.84, 9.46, 28.45], [3.37, 4.38, 28.63], [4.54, 6.51, 28.28], [0.26, 8.13, 29.04], [3.9, 5.63, 29.43], [2.85, 6.51, 30.03], [0.22, 5.15, 30.3], [0.35, 5.2, 49.15], [4.68, 6.68, 48.69], [2.39, 5.11, 49.03], [3.07, 7.06, 48.82], [0.64, 2.15, 47.58], [4.85, 4.07, 47.49], [2.37, 2.23, 47.42], [2.75, 3.95, 47.24], [2.76, 6.72, 46.01], [2.34, 4.98, 45.85], [0.03, 6.85, 45.75], [0.63, 4.88, 45.66], [3.05, 4.32, 44.41], [2.44, 2.36, 44.26], [4.77, 4.23, 44.23], [0.34, 2.5, 44.04], [0.34, 5.26, 42.84], [4.76, 6.99, 42.65], [2.44, 5.11, 42.61], [3.05, 7.09, 42.47], [0.63, 2.13, 41.22], [4.86, 4.11, 41.07], [2.34, 2.23, 41.04], [2.76, 3.96, 40.85], [2.76, 6.72, 39.64], [2.34, 4.99, 39.46], [4.86, 6.86, 39.42], [0.63, 4.89, 39.28], [3.05, 4.33, 38.03], [2.44, 2.36, 37.88], [4.77, 4.23, 37.85], [0.34, 2.5, 37.66], [0.34, 5.26, 36.45], [4.77, 6.99, 36.26], [2.44, 5.11, 36.24], [3.05, 7.09, 36.07], [0.63, 2.11, 34.84], [0.02, 4.08, 34.7], [2.35, 2.23, 34.65], [2.76, 3.96, 34.52], [2.75, 6.75, 33.21], [2.35, 4.95, 33.07], [-0.0, 6.78, 33.05], [0.64, 4.9, 32.94], [3.08, 4.22, 31.75], [2.42, 2.35, 31.45], [4.76, 4.02, 31.62], [0.39, 2.45, 31.34], [0.35, 10.71, 49.15], [4.68, 1.16, 48.69], [2.39, 10.63, 49.03], [3.07, 1.55, 48.82], [0.64, 7.66, 47.58], [4.85, 9.58, 47.49], [2.37, 7.75, 47.42], [2.75, 9.47, 47.24], [2.76, 1.2, 46.01], [2.34, 10.49, 45.85], [0.03, 1.34, 45.75], [0.63, 10.4, 45.66], [3.05, 9.84, 44.41], [2.44, 7.87, 44.26], [4.77, 9.75, 44.23], [0.34, 8.02, 44.04], [0.34, 10.78, 42.84], [4.76, 1.47, 42.65], [2.44, 10.63, 42.61], [3.05, 1.57, 42.47], [0.63, 7.65, 41.22], [4.86, 9.62, 41.07], [2.34, 7.75, 41.04], [2.76, 9.48, 40.85], [2.76, 1.2, 39.64], [2.34, 10.5, 39.46], [4.86, 1.35, 39.42], [0.63, 10.41, 39.28], [3.05, 9.84, 38.03], [2.44, 7.87, 37.88], [4.77, 9.75, 37.85], [0.34, 8.02, 37.66], [0.34, 10.78, 36.45], [4.77, 1.48, 36.26], [2.44, 10.64, 36.24], [3.05, 1.56, 36.09], [0.62, 7.66, 34.82], [0.02, 9.63, 34.73], [2.35, 7.75, 34.63], [2.76, 9.49, 34.48], [2.78, 1.18, 33.27], [2.39, 10.52, 33.09], [4.86, 1.37, 32.99], [0.66, 10.4, 32.89], [3.07, 9.79, 31.68], [2.44, 7.82, 31.38], [4.7, 9.62, 31.68], [0.49, 8.29, 30.87]], "largest_force_eV_per_A": 0.075}, "notes_on_the_results": {"warnings": ["Alone, the slab of GaPO₄ has states deep in its gap, as a face that isn't fully reconstructed does. Its bare levels, the dipole and the work may therefore be far from a real surface's, and so may the line-up where the crystals hardly bond.", "The joined cell has rearranged, moving an atom of Ga in GaPO₄ by 1.2 Å, and another search could end elsewhere.", "Alone, the slab of GaPO₄ has rearranged, moving an atom of O by 1.8 Å. Its bare levels are that slab's, and the work is measured against it."]}, "run_times": ["structure search with the learned potential PET-MAD and D3 (186 atoms): 862 s on 16 vCPUs (AMD EPYC).", "r²SCAN+rVV10 potentials and edges of a bulk crystal in our DFT code, 2 runs (16 to 18 atoms): 6 to 11 s each on 16 vCPUs (AMD EPYC).", "HSE06 band edges of a bulk crystal in our DFT code, 2 runs (16 to 18 atoms): 16 s each on 16 vCPUs (AMD EPYC).", "r²SCAN+rVV10 relaxation of a slab in our DFT code, 5 runs (90 to 186 atoms): 88 to 633 s each on 16 vCPUs (Intel Xeon).", "r²SCAN+rVV10 single point of a slab in our DFT code, 5 runs (90 to 186 atoms): 51 to 222 s each on 16 vCPUs (AMD EPYC, Intel Xeon)."]}